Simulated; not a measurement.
{"series": "Thermal ALD from Ir(C2H4)2(acac) and SiH4", "what_changes": "the film or its face", "about": "These values are gathered from the members' own records, and the series may have further members that aren't given here. A pair of members is compared in the methods that have both. The methods disagree on it if two put it in opposite orders, each by more than any stated margin, and it's otherwise too close to tell if one is within that margin. Signs are counted likewise. A percentage is null where the mean size is within the margin. Agreement between methods doesn't show that they're right.", "quantities": [{"quantity": "the lowest temperature at which one dose of the precursor by itself leaves a C atom a nm² in broken ligands, in K", "methods_and_checks": ["Our own mean-field simulations of thermal ALD on one face of the film, every 25 °C from 50 to 650 °C, with rate constants from plane-wave DFT: rev-vdW-DF2's structures and vibrations, and each functional's single points. Doses are 10 Pa of the precursor for 2 s and 100 Pa of each co-reactant for 10 s. optB88-vdW is close kin to rev-vdW-DF2, and RPBE has no dispersion, which can give a molecule a false barrier to landing. The model has only the film's own surface and buries free carbon only where a quantity says so, so it can miss the decomposition that ends a real window. It assumes that by-products never return, so that an uphill cycle can run, that a dose of Si or B limits itself, and that just one layer of a compound film can react in a cycle, and mixes freely. It also assumes that H and a co-reactant's own species don't crowd the precursor's, though in DFT's layers they do. Many windows rest on that, so a note gives rev-vdW-DF2's value with shared crowding where it differs. Each cycle has its own list of steps, whose choice can change a carbon-bearing precursor's growth hundreds of times, and decide whether there is any. A full layer can jam, since a step's products need their whole size in it, which can give a false lack of growth. Growth can be very sensitive to those sizes: making one residue 7% smaller cut one cycle's a hundredfold, and giving fragments that differ only in H their own sizes, in place of one, moved some onsets by over 200 K, in several functionals alike. Growth counts as the film's where it's near its composition, the precursor doesn't go on depositing with its residues, and no one foreign solid stays favoured, with over one atom a nm² of its foreign elements on the face, through all the doses (in unlimited growth, the precursor's) of the last cycle, or of most of the last ones where they swing. One usually is after some dose, so a real film may be impure. Growth doesn't count as self-limited where a longer dose of the precursor, or of a co-reactant with Al or Zn, was found to raise the deposit steeply, to several layers. All four functionals put every checked deposition from a halide, a carbonyl or RuO4 too far uphill, by about half of its enthalpy's mean size, so a lack of growth, or etching, may be false even where they agree. This model missed our pass mark against published processes (70% of each outcome right, and temperatures within 50 K, better than guessing their median and 75% in order). So did an earlier version, whose cases guided its changes. It ran at its own doses, on flat faces, and is fitted to no case, but wasn't built blind to any. Growth counted, self-limited or not, at any temperature that the paper tried, unless one foreign solid stayed favoured. The figures are rev-vdW-DF2's. Its new cases are too few for a pass. Of 6 processes that grew the metal, it grew it in 3, but all of those are just old cases with one more dose. In 6 that grew an oxide or a nitride, it grew no metal, but nothing else either. For 7 precursors, its temperatures of decomposition were a mean 219 K from the published ones (42% of the absolute temperature; +162 K with its sign), or 120 K (23%; +40 K) if their carbon can become graphite, against 85 K for guessing their median. Many of the published ones are only upper bounds, and one is disputed. On the old cases, which are no test of the changes, it grew the metal in 19 of the 24 that did (RPBE in 4, and rev-vdW-DF2 in 2 if every adsorbate crowds every other), and wrongly in 3 of the 11 that didn't. It was off by 78 K (16%; +58 K) in 18 lowest reported temperatures of growth, against 47 K for guessing, and by 267 K (50%; +255 K) in 8 of decomposition, or 126 K (24%; +37 K) with graphite, against 86 K. Temperatures outside 50 to 650 °C count as those ends, and without graphite 9 of the 15 precursors didn't decompose below 650 °C. Most of the processes that grew the metal burn the ligands of Ru, Rh or Ir, and none confirms the model's growth from a chloride, or of a silicide or an aluminide. The model also missed our pass mark on published processes for Co, Cu, Ni, Pt, W and four nitrides, with no silicide or aluminide among them. They were listed beforehand, but the model was then changed after runs on closely related cycles, and a few weren't calculated. In rev-vdW-DF2 it grew the metal in 13 of 15 that did (7 if every adsorbate crowds every other, and 4 in RPBE), though two of those were only a Cu precursor's own decomposition. The count stayed at 13 until more of nitrogen's steps were added, which made it 14, but that came after these results had been seen, so the gain is no test. It grew the metal in just 2 of 12 more that had been set aside as poorer tests. It grew a conducting nitride in 2 of 10 that did, and only from 450 °C. Of 28 that gave an oxide, another nitride or nothing, it wrongly grew the conductor in 11 (4 with that crowding), and nothing in 14. With O₂ or O₃ as the only co-reactant, all 12 processes of Co, Cu, Ni and W really gave oxides, but it gave the metal in 7. It was off by a mean 122 K (23% of the absolute temperature; +89 K with its sign) in 11 lowest reported temperatures of growth, most of all on the nitrides, against 79 K for guessing their median. In 11 temperatures of decomposition, many only bounds and none on Cu or Ni, it was off by 264 K (51%; +264 K), or 135 K (26%; +84 K) with graphite, against 66 K. Those figures count as 650 °C the 2 that didn't grow below that, and the 7 that didn't decompose (1 with graphite)."], "members": [{"member": "Ir(100)", "note": "Perhaps lower in rev-vdW-DF2, r²SCAN+rVV10, optB88-vdW and RPBE. As the precursor lands, a ligand already lets go of much of its hold on the metal, so its binding includes that, and its first barriers aren't those of the whole molecule. Whether a search finds such a form is partly chance, and can make similar precursors' binding differ by over 2 eV. The precursor's carbon has no sink in the model's main runs, so any that stays shuts the face, and limits the growth by assumption. A lack of deposition by the precursor alone, or a window's upper end, is therefore no sign that it's stable. In the other limit, if its carbon can also become graphite with no barrier, which may be too easy, the precursor alone first goes on depositing at 175 °C in rev-vdW-DF2. Only bare C atoms and chains become graphite, so any other fragments can jam the face, and delay that by over 100 K.", "rev-vdW-DF2": 323.0, "r²SCAN+rVV10": 323.0, "optB88-vdW": 323.0, "RPBE": 323.0}, {"member": "Ir(111)", "note": "None up to 923 K in RPBE. Perhaps lower in rev-vdW-DF2, r²SCAN+rVV10 and optB88-vdW. The precursor's carbon has no sink in the model's main runs, so any that stays shuts the face, and limits the growth by assumption. A lack of deposition by the precursor alone, or a window's upper end, is therefore no sign that it's stable. In the other limit, if its carbon can also become graphite with no barrier, which may be too easy, the precursor alone first goes on depositing at 150 °C in rev-vdW-DF2. Only bare C atoms and chains become graphite, so any other fragments can jam the face, and delay that by over 100 K.", "rev-vdW-DF2": 323.0, "r²SCAN+rVV10": 323.0, "optB88-vdW": 323.0}, {"member": "Ir(211)", "note": "Perhaps lower in rev-vdW-DF2, r²SCAN+rVV10, optB88-vdW and RPBE. In the model all sites are alike, and each fragment and top has the best place that was found, so on this face every site can act as the step's edge, and the terraces have no paths of their own. The precursor's carbon has no sink in the model's main runs, so any that stays shuts the face, and limits the growth by assumption. A lack of deposition by the precursor alone, or a window's upper end, is therefore no sign that it's stable. In the other limit, if its carbon can also become graphite with no barrier, which may be too easy, the precursor alone first goes on depositing at 200 °C in rev-vdW-DF2. Only bare C atoms and chains become graphite, so any other fragments can jam the face, and delay that by over 100 K.", "rev-vdW-DF2": 323.0, "r²SCAN+rVV10": 323.0, "optB88-vdW": 323.0, "RPBE": 323.0}], "agreement": {"margin": 25.0, "all methods but RPBE": {"on_each_member's_sign": {"agree": 3, "disagree": 0}, "on_each_pair's_order": {"agree": 0, "disagree": 0, "too_close_to_tell": 3}}, "all methods": {"on_each_member's_sign": {"agree": 3, "disagree": 0}, "on_each_pair's_order": {"agree": 0, "disagree": 0, "too_close_to_tell": 3}}, "r²SCAN+rVV10 against rev-vdW-DF2": {"on_each_member's_sign": {"agree": 3, "disagree": 0}, "on_each_pair's_order": {"agree": 0, "disagree": 0, "too_close_to_tell": 3}, "mean_difference": 0.0, "mean_absolute_difference_as_percent_of_the_mean_size": 0.0, "mean_absolute_difference_in_changes_between_members_as_percent_of_their_mean_size": null}, "optB88-vdW against rev-vdW-DF2": {"on_each_member's_sign": {"agree": 3, "disagree": 0}, "on_each_pair's_order": {"agree": 0, "disagree": 0, "too_close_to_tell": 3}, "mean_difference": 0.0, "mean_absolute_difference_as_percent_of_the_mean_size": 0.0, "mean_absolute_difference_in_changes_between_members_as_percent_of_their_mean_size": null}, "RPBE against rev-vdW-DF2": {"on_each_member's_sign": {"agree": 2, "disagree": 0}, "on_each_pair's_order": {"agree": 0, "disagree": 0, "too_close_to_tell": 1}, "mean_difference": 0.0, "mean_absolute_difference_as_percent_of_the_mean_size": 0.0, "mean_absolute_difference_in_changes_between_members_as_percent_of_their_mean_size": null}}}, {"quantity": "the lowest temperature at which the precursor by itself goes on depositing if its carbon can also become graphite with no barrier, in K", "methods_and_checks": ["Our own mean-field simulations of thermal ALD on one face of the film, every 25 °C from 50 to 650 °C, with rate constants from plane-wave DFT: rev-vdW-DF2's structures and vibrations, and each functional's single points. Doses are 10 Pa of the precursor for 2 s and 100 Pa of each co-reactant for 10 s. optB88-vdW is close kin to rev-vdW-DF2, and RPBE has no dispersion, which can give a molecule a false barrier to landing. The model has only the film's own surface and buries free carbon only where a quantity says so, so it can miss the decomposition that ends a real window. It assumes that by-products never return, so that an uphill cycle can run, that a dose of Si or B limits itself, and that just one layer of a compound film can react in a cycle, and mixes freely. It also assumes that H and a co-reactant's own species don't crowd the precursor's, though in DFT's layers they do. Many windows rest on that, so a note gives rev-vdW-DF2's value with shared crowding where it differs. Each cycle has its own list of steps, whose choice can change a carbon-bearing precursor's growth hundreds of times, and decide whether there is any. A full layer can jam, since a step's products need their whole size in it, which can give a false lack of growth. Growth can be very sensitive to those sizes: making one residue 7% smaller cut one cycle's a hundredfold, and giving fragments that differ only in H their own sizes, in place of one, moved some onsets by over 200 K, in several functionals alike. Growth counts as the film's where it's near its composition, the precursor doesn't go on depositing with its residues, and no one foreign solid stays favoured, with over one atom a nm² of its foreign elements on the face, through all the doses (in unlimited growth, the precursor's) of the last cycle, or of most of the last ones where they swing. One usually is after some dose, so a real film may be impure. Growth doesn't count as self-limited where a longer dose of the precursor, or of a co-reactant with Al or Zn, was found to raise the deposit steeply, to several layers. All four functionals put every checked deposition from a halide, a carbonyl or RuO4 too far uphill, by about half of its enthalpy's mean size, so a lack of growth, or etching, may be false even where they agree. This model missed our pass mark against published processes (70% of each outcome right, and temperatures within 50 K, better than guessing their median and 75% in order). So did an earlier version, whose cases guided its changes. It ran at its own doses, on flat faces, and is fitted to no case, but wasn't built blind to any. Growth counted, self-limited or not, at any temperature that the paper tried, unless one foreign solid stayed favoured. The figures are rev-vdW-DF2's. Its new cases are too few for a pass. Of 6 processes that grew the metal, it grew it in 3, but all of those are just old cases with one more dose. In 6 that grew an oxide or a nitride, it grew no metal, but nothing else either. For 7 precursors, its temperatures of decomposition were a mean 219 K from the published ones (42% of the absolute temperature; +162 K with its sign), or 120 K (23%; +40 K) if their carbon can become graphite, against 85 K for guessing their median. Many of the published ones are only upper bounds, and one is disputed. On the old cases, which are no test of the changes, it grew the metal in 19 of the 24 that did (RPBE in 4, and rev-vdW-DF2 in 2 if every adsorbate crowds every other), and wrongly in 3 of the 11 that didn't. It was off by 78 K (16%; +58 K) in 18 lowest reported temperatures of growth, against 47 K for guessing, and by 267 K (50%; +255 K) in 8 of decomposition, or 126 K (24%; +37 K) with graphite, against 86 K. Temperatures outside 50 to 650 °C count as those ends, and without graphite 9 of the 15 precursors didn't decompose below 650 °C. Most of the processes that grew the metal burn the ligands of Ru, Rh or Ir, and none confirms the model's growth from a chloride, or of a silicide or an aluminide. The model also missed our pass mark on published processes for Co, Cu, Ni, Pt, W and four nitrides, with no silicide or aluminide among them. They were listed beforehand, but the model was then changed after runs on closely related cycles, and a few weren't calculated. In rev-vdW-DF2 it grew the metal in 13 of 15 that did (7 if every adsorbate crowds every other, and 4 in RPBE), though two of those were only a Cu precursor's own decomposition. The count stayed at 13 until more of nitrogen's steps were added, which made it 14, but that came after these results had been seen, so the gain is no test. It grew the metal in just 2 of 12 more that had been set aside as poorer tests. It grew a conducting nitride in 2 of 10 that did, and only from 450 °C. Of 28 that gave an oxide, another nitride or nothing, it wrongly grew the conductor in 11 (4 with that crowding), and nothing in 14. With O₂ or O₃ as the only co-reactant, all 12 processes of Co, Cu, Ni and W really gave oxides, but it gave the metal in 7. It was off by a mean 122 K (23% of the absolute temperature; +89 K with its sign) in 11 lowest reported temperatures of growth, most of all on the nitrides, against 79 K for guessing their median. In 11 temperatures of decomposition, many only bounds and none on Cu or Ni, it was off by 264 K (51%; +264 K), or 135 K (26%; +84 K) with graphite, against 66 K. Those figures count as 650 °C the 2 that didn't grow below that, and the 7 that didn't decompose (1 with graphite)."], "members": [{"member": "Ir(100)", "note": "No temperature can be given in RPBE. With shared crowding, 473 K. As the precursor lands, a ligand already lets go of much of its hold on the metal, so its binding includes that, and its first barriers aren't those of the whole molecule. Whether a search finds such a form is partly chance, and can make similar precursors' binding differ by over 2 eV. The precursor's carbon has no sink in the model's main runs, so any that stays shuts the face, and limits the growth by assumption. A lack of deposition by the precursor alone, or a window's upper end, is therefore no sign that it's stable. In the other limit, if its carbon can also become graphite with no barrier, which may be too easy, the precursor alone first goes on depositing at 175 °C in rev-vdW-DF2. Only bare C atoms and chains become graphite, so any other fragments can jam the face, and delay that by over 100 K.", "rev-vdW-DF2": 448.0, "r²SCAN+rVV10": 448.0, "optB88-vdW": 448.0}, {"member": "Ir(111)", "note": "No temperature can be given in RPBE. With shared crowding, 448 K. The precursor's carbon has no sink in the model's main runs, so any that stays shuts the face, and limits the growth by assumption. A lack of deposition by the precursor alone, or a window's upper end, is therefore no sign that it's stable. In the other limit, if its carbon can also become graphite with no barrier, which may be too easy, the precursor alone first goes on depositing at 150 °C in rev-vdW-DF2. Only bare C atoms and chains become graphite, so any other fragments can jam the face, and delay that by over 100 K.", "rev-vdW-DF2": 423.0, "r²SCAN+rVV10": 473.0, "optB88-vdW": 423.0}, {"member": "Ir(211)", "note": "In the model all sites are alike, and each fragment and top has the best place that was found, so on this face every site can act as the step's edge, and the terraces have no paths of their own. The precursor's carbon has no sink in the model's main runs, so any that stays shuts the face, and limits the growth by assumption. A lack of deposition by the precursor alone, or a window's upper end, is therefore no sign that it's stable. In the other limit, if its carbon can also become graphite with no barrier, which may be too easy, the precursor alone first goes on depositing at 200 °C in rev-vdW-DF2. Only bare C atoms and chains become graphite, so any other fragments can jam the face, and delay that by over 100 K.", "rev-vdW-DF2": 473.0, "r²SCAN+rVV10": 498.0, "optB88-vdW": 498.0, "RPBE": 573.0}], "agreement": {"margin": 25.0, "all methods but RPBE": {"on_each_member's_sign": {"agree": 3, "disagree": 0}, "on_each_pair's_order": {"agree": 0, "disagree": 0, "too_close_to_tell": 3}}, "all methods": {"on_each_member's_sign": {"agree": 3, "disagree": 0}, "on_each_pair's_order": {"agree": 0, "disagree": 0, "too_close_to_tell": 3}}, "r²SCAN+rVV10 against rev-vdW-DF2": {"on_each_member's_sign": {"agree": 3, "disagree": 0}, "on_each_pair's_order": {"agree": 0, "disagree": 0, "too_close_to_tell": 3}, "mean_difference": 25.0, "mean_absolute_difference_as_percent_of_the_mean_size": 5.6, "mean_absolute_difference_in_changes_between_members_as_percent_of_their_mean_size": 100.0}, "optB88-vdW against rev-vdW-DF2": {"on_each_member's_sign": {"agree": 3, "disagree": 0}, "on_each_pair's_order": {"agree": 1, "disagree": 0, "too_close_to_tell": 2}, "mean_difference": 8.33, "mean_absolute_difference_as_percent_of_the_mean_size": 1.9, "mean_absolute_difference_in_changes_between_members_as_percent_of_their_mean_size": 50.0}}}, {"quantity": "the width of the film's window of self-limited growth up to 400 °C, in K (25 for each temperature in it)", "methods_and_checks": ["Our own mean-field simulations of thermal ALD on one face of the film, every 25 °C from 50 to 650 °C, with rate constants from plane-wave DFT: rev-vdW-DF2's structures and vibrations, and each functional's single points. Doses are 10 Pa of the precursor for 2 s and 100 Pa of each co-reactant for 10 s. optB88-vdW is close kin to rev-vdW-DF2, and RPBE has no dispersion, which can give a molecule a false barrier to landing. The model has only the film's own surface and buries free carbon only where a quantity says so, so it can miss the decomposition that ends a real window. It assumes that by-products never return, so that an uphill cycle can run, that a dose of Si or B limits itself, and that just one layer of a compound film can react in a cycle, and mixes freely. It also assumes that H and a co-reactant's own species don't crowd the precursor's, though in DFT's layers they do. Many windows rest on that, so a note gives rev-vdW-DF2's value with shared crowding where it differs. Each cycle has its own list of steps, whose choice can change a carbon-bearing precursor's growth hundreds of times, and decide whether there is any. A full layer can jam, since a step's products need their whole size in it, which can give a false lack of growth. Growth can be very sensitive to those sizes: making one residue 7% smaller cut one cycle's a hundredfold, and giving fragments that differ only in H their own sizes, in place of one, moved some onsets by over 200 K, in several functionals alike. Growth counts as the film's where it's near its composition, the precursor doesn't go on depositing with its residues, and no one foreign solid stays favoured, with over one atom a nm² of its foreign elements on the face, through all the doses (in unlimited growth, the precursor's) of the last cycle, or of most of the last ones where they swing. One usually is after some dose, so a real film may be impure. Growth doesn't count as self-limited where a longer dose of the precursor, or of a co-reactant with Al or Zn, was found to raise the deposit steeply, to several layers. All four functionals put every checked deposition from a halide, a carbonyl or RuO4 too far uphill, by about half of its enthalpy's mean size, so a lack of growth, or etching, may be false even where they agree. This model missed our pass mark against published processes (70% of each outcome right, and temperatures within 50 K, better than guessing their median and 75% in order). So did an earlier version, whose cases guided its changes. It ran at its own doses, on flat faces, and is fitted to no case, but wasn't built blind to any. Growth counted, self-limited or not, at any temperature that the paper tried, unless one foreign solid stayed favoured. The figures are rev-vdW-DF2's. Its new cases are too few for a pass. Of 6 processes that grew the metal, it grew it in 3, but all of those are just old cases with one more dose. In 6 that grew an oxide or a nitride, it grew no metal, but nothing else either. For 7 precursors, its temperatures of decomposition were a mean 219 K from the published ones (42% of the absolute temperature; +162 K with its sign), or 120 K (23%; +40 K) if their carbon can become graphite, against 85 K for guessing their median. Many of the published ones are only upper bounds, and one is disputed. On the old cases, which are no test of the changes, it grew the metal in 19 of the 24 that did (RPBE in 4, and rev-vdW-DF2 in 2 if every adsorbate crowds every other), and wrongly in 3 of the 11 that didn't. It was off by 78 K (16%; +58 K) in 18 lowest reported temperatures of growth, against 47 K for guessing, and by 267 K (50%; +255 K) in 8 of decomposition, or 126 K (24%; +37 K) with graphite, against 86 K. Temperatures outside 50 to 650 °C count as those ends, and without graphite 9 of the 15 precursors didn't decompose below 650 °C. Most of the processes that grew the metal burn the ligands of Ru, Rh or Ir, and none confirms the model's growth from a chloride, or of a silicide or an aluminide. The model also missed our pass mark on published processes for Co, Cu, Ni, Pt, W and four nitrides, with no silicide or aluminide among them. They were listed beforehand, but the model was then changed after runs on closely related cycles, and a few weren't calculated. In rev-vdW-DF2 it grew the metal in 13 of 15 that did (7 if every adsorbate crowds every other, and 4 in RPBE), though two of those were only a Cu precursor's own decomposition. The count stayed at 13 until more of nitrogen's steps were added, which made it 14, but that came after these results had been seen, so the gain is no test. It grew the metal in just 2 of 12 more that had been set aside as poorer tests. It grew a conducting nitride in 2 of 10 that did, and only from 450 °C. Of 28 that gave an oxide, another nitride or nothing, it wrongly grew the conductor in 11 (4 with that crowding), and nothing in 14. With O₂ or O₃ as the only co-reactant, all 12 processes of Co, Cu, Ni and W really gave oxides, but it gave the metal in 7. It was off by a mean 122 K (23% of the absolute temperature; +89 K with its sign) in 11 lowest reported temperatures of growth, most of all on the nitrides, against 79 K for guessing their median. In 11 temperatures of decomposition, many only bounds and none on Cu or Ni, it was off by 264 K (51%; +264 K), or 135 K (26%; +84 K) with graphite, against 66 K. Those figures count as 650 °C the 2 that didn't grow below that, and the 7 that didn't decompose (1 with graphite)."], "members": [{"member": "Ir(100)", "note": "As the precursor lands, a ligand already lets go of much of its hold on the metal, so its binding includes that, and its first barriers aren't those of the whole molecule. Whether a search finds such a form is partly chance, and can make similar precursors' binding differ by over 2 eV. The precursor's carbon has no sink in the model's main runs, so any that stays shuts the face, and limits the growth by assumption. A lack of deposition by the precursor alone, or a window's upper end, is therefore no sign that it's stable. In the other limit, if its carbon can also become graphite with no barrier, which may be too easy, the precursor alone first goes on depositing at 175 °C in rev-vdW-DF2. Only bare C atoms and chains become graphite, so any other fragments can jam the face, and delay that by over 100 K.", "rev-vdW-DF2": 0.0, "r²SCAN+rVV10": 0.0, "optB88-vdW": 0.0, "RPBE": 0.0}, {"member": "Ir(111)", "note": "The precursor's carbon has no sink in the model's main runs, so any that stays shuts the face, and limits the growth by assumption. A lack of deposition by the precursor alone, or a window's upper end, is therefore no sign that it's stable. In the other limit, if its carbon can also become graphite with no barrier, which may be too easy, the precursor alone first goes on depositing at 150 °C in rev-vdW-DF2. Only bare C atoms and chains become graphite, so any other fragments can jam the face, and delay that by over 100 K.", "rev-vdW-DF2": 0.0, "r²SCAN+rVV10": 0.0, "optB88-vdW": 0.0, "RPBE": 0.0}, {"member": "Ir(211)", "note": "In the model all sites are alike, and each fragment and top has the best place that was found, so on this face every site can act as the step's edge, and the terraces have no paths of their own. The precursor's carbon has no sink in the model's main runs, so any that stays shuts the face, and limits the growth by assumption. A lack of deposition by the precursor alone, or a window's upper end, is therefore no sign that it's stable. In the other limit, if its carbon can also become graphite with no barrier, which may be too easy, the precursor alone first goes on depositing at 200 °C in rev-vdW-DF2. Only bare C atoms and chains become graphite, so any other fragments can jam the face, and delay that by over 100 K.", "rev-vdW-DF2": 0.0, "r²SCAN+rVV10": 0.0, "optB88-vdW": 0.0, "RPBE": 0.0}], "agreement": {"margin": 25.0, "all methods but RPBE": {"on_each_member's_sign": {"agree": 0, "disagree": 0, "too_close_to_tell": 3}, "on_each_pair's_order": {"agree": 0, "disagree": 0, "too_close_to_tell": 3}}, "all methods": {"on_each_member's_sign": {"agree": 0, "disagree": 0, "too_close_to_tell": 3}, "on_each_pair's_order": {"agree": 0, "disagree": 0, "too_close_to_tell": 3}}, "r²SCAN+rVV10 against rev-vdW-DF2": {"on_each_member's_sign": {"agree": 0, "disagree": 0, "too_close_to_tell": 3}, "on_each_pair's_order": {"agree": 0, "disagree": 0, "too_close_to_tell": 3}, "mean_difference": 0.0, "mean_absolute_difference_as_percent_of_the_mean_size": null, "mean_absolute_difference_in_changes_between_members_as_percent_of_their_mean_size": null}, "optB88-vdW against rev-vdW-DF2": {"on_each_member's_sign": {"agree": 0, "disagree": 0, "too_close_to_tell": 3}, "on_each_pair's_order": {"agree": 0, "disagree": 0, "too_close_to_tell": 3}, "mean_difference": 0.0, "mean_absolute_difference_as_percent_of_the_mean_size": null, "mean_absolute_difference_in_changes_between_members_as_percent_of_their_mean_size": null}, "RPBE against rev-vdW-DF2": {"on_each_member's_sign": {"agree": 0, "disagree": 0, "too_close_to_tell": 3}, "on_each_pair's_order": {"agree": 0, "disagree": 0, "too_close_to_tell": 3}, "mean_difference": 0.0, "mean_absolute_difference_as_percent_of_the_mean_size": null, "mean_absolute_difference_in_changes_between_members_as_percent_of_their_mean_size": null}}}]}